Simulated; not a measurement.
{"formula": "Fr3TcO4", "space_group": "Pmn2_1", "property": "orbital make-up of the electronic states", "method": {"name": "r²SCAN+rVV10, with Löwdin's projections of the states", "program": "our DFT code", "known_error": "In our tests on 61 crystals, our DFT code and VASP agreed within 0.05 eV on a centre and 1 point on a share nine times in ten, but another choice of orbitals often changes a share by 10 to 60% of itself, and typically moves a centre by 0.1 eV, or by 0.3 for an early metal's d and 0.7 for a metal's p."}, "notes": ["Our DFT code projects the states on free atoms' orbitals, made orthogonal by Löwdin's method, and our own script averages over energy, so counts and shares are approximate.", "A shell's centre is the mean energy of the middle 80% of its filled states, over all its element's atoms, and its marks are the means around their 10% and 90% points. Its count includes its share of the bonds, so a formally empty shell has one too.", "What a shell has below the lowest energy that is counted, as in the 2s bands of N, O and F, is left out, so its count can be short.", "Energies are from the valence-band top, and states are counted down to −12 eV. A shell may have gaps between its marks, so its centre is a mean and needn't be a level. Weight in a distant band can pull a mark far out, and the centre too.", "The shares of the highest filled and the lowest empty state are means over any states that are degenerate with them. Those within 0.3 eV can differ, since a flatter band nearby can outweigh that state.", "The values leave out spin–orbit coupling.", "The remaining notes are on the crystal's structure and ground state.", "Nearly all the compounds of Fr from which the hull is built are copies of like elements' compounds, so a missing competing phase is likelier than usual.", "Without a U, the gap in r²SCAN+rVV10 of a compound with moments on an open d shell can be several times too narrow.", "r²SCAN+rVV10 can choose the wrong magnetic order, or give one to a crystal that really has none."], "caution": "Some of these results are doubtful; see the notes after them.", "values": {"filled_shells": {"Tc 4d": {"electrons_per_atom": 4.7, "centre_eV": -5.0, "lower_mark_eV": -6.4, "upper_mark_eV": -0.1}, "O 2p": {"electrons_per_atom": 5.0, "centre_eV": -4.34, "lower_mark_eV": -6.4, "upper_mark_eV": -2.7}}, "shares_within_0.3_eV_of_the_valence_band_top_percent": {"Tc 4d": 49, "O 2p": 43, "the rest": 7}, "shares_within_0.3_eV_of_the_conduction_band_bottom_percent": {"Tc 4d": 2, "O 2p": 1, "the rest": 97}, "shares_of_the_highest_filled_state_percent": {"Tc 4d": 50, "O 2p": 44, "the rest": 6}, "shares_of_the_lowest_empty_state_percent": {"O 2p": 1, "the rest": 99}}, "structure": {"cell": {"a": 8.681, "b": 7.384, "c": 6.851}, "sites": [["Fr", "2a", 0, 0.0938, 0], ["Fr", "4b", 0.2348, 0.3603, 0.4924], ["Tc", "2a", 0, 0.8351, 0.481], ["O", "2a", 0, 0.0816, 0.455], ["O", "2a", 0, 0.735, 0.2347], ["O", "4b", 0.174, 0.7606, 0.6071]], "relaxed_in": "r²SCAN+rVV10", "starting_structure": "a guess, made by putting other elements into another crystal's structure, with its cell estimated from like compounds, by learned potentials and a fit to DFT's volumes"}, "ground_state": {"method": "r²SCAN+rVV10", "program": "our DFT code", "energy_above_hull_meV_per_atom": 0, "magnetic_order": "antiferromagnetic"}, "notes_on_the_results": {"notes": ["The rest of the states lies in shells that aren't named, such as most elements' outer s, or in no orbital, as between the atoms. At the conduction-band bottom it is so large that the named shells are a poor description. Most metals' empty p shells aren't projected on, so their neighbours' counts and shares take in part of that weight.", "The remaining notes are on the crystal's structure and ground state.", "The crystal's relaxation moved far from the starting structure.", "Started from a learned potential's guess instead, DFT relaxes the crystal into another form, with space group Imm2 and 25.71 Å³ per atom, which is 31 meV per atom lower, and which the energy above the hull doesn't count.", "The ground state's band edges weren't searched for again with spin–orbit coupling, so its gap with that may be too wide."]}, "run_times": {"this_property": ["Our DFT code, r²SCAN+rVV10 single point with density of states (32 atoms, 60 k-points, 224-point k-mesh for the density of states, spin-polarised): 13 min on 16 vCPUs (Intel Xeon)."]}}